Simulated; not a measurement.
{"film": "amorphous In–Ga–Zn oxide (In:Ga:Zn = 4:2:3)", "defect": "an added N₂ molecule", "method": "Plane-wave PAW DFT in our DFT code, at the one k-point (¼, ¼, ¼) and at the film's own fixed lattice. r²SCAN found the structures, with the middle of a smooth cutoff at 330 eV in the searches and then at 540 eV. HSE06, DD-PBE0 and HISS are single points at those structures, at 510 eV. DD-PBE0 has 1/ε∞ = 0.267 of exact exchange, by the film's calculated ε∞, and HISS is a double range-separated hybrid. An even number of electrons was relaxed without spin, and then tested for a lower magnetic state in r²SCAN, but not in the hybrids. \"HSE06, relaxed\" is no single point, but has each structure converged again in HSE06. At each charge DFT relaxed starting structures about the site. Where a first round of those gave a form of the wanted sort, with an even number of electrons, a learned potential proposed more. The lowest form of that sort was taken, which needn't be the lowest in the cell. Where hops were searched, it then settled, step by step, into any lower minimum that it reaches with its charge kept, either over less than 0.2 eV or, if that minimum is no hop away, by a way no higher than its lowest hop. The film wasn't annealed about it. Only whole, neutral N₂ was searched. The first starts lay within about 3.5 Å of the chosen O, and were followed wherever they relaxed to. No dispersion correction was added, which would lower a molecule's energy in the film. Its turning and rattling are treated as harmonic vibrations, which is crude in a wide void. A hop moves the defect by over 1.5 Å, or changes which anions are bonded to each other. It keeps its charge all the way, and in r²SCAN has a barrier back of at least 0.15 eV. Ways on which the charge leaves for a band weren't aimed at, and don't count. A hop may only cross the void that it's in, and leaving that can take several times as much, so the lowest doesn't show how mobile it is. It starts beside its cell's widest void, so the barriers to leaving that are probably higher than those between narrower places. A hop's barrier is r²SCAN's highest saddle over the start, with no zero-point energy or correction for images. Where it has several, those within 0.1 eV of that one were tested too, and some lower ones, as where its prefactor is large. Its rate adds the waiting time over any of them that lengthens the wait by a quarter or more in some method. An untested one may still be the slowest. A rate is along that one way, and counts no time in any minimum but the start. A hop's end may fall further. A single hop may be undone, so these aren't the activation energies of diffusion. Rates are from harmonic transition-state theory with quantum modes and no thermal expansion, times Skodje and Truhlar's tunnelling factor for a parabolic barrier. A prefactor is one saddle's rate divided by exp(−barrier/kT), so it includes the zero-point energy, which the barrier leaves out. Every method's rate has r²SCAN's prefactor, in which any other mode within 15 cm⁻¹ of zero counts as 15. A hop is a site's lowest of its sort in r²SCAN, even where the defect would sooner ionise. A site has no value where none of that sort was converged, and may have none where its search suggests a lower one, so those that have one needn't be typical. Nor has it one in a method in which the hop is shallow, with a filled level at its start or a counted saddle over the conduction edge or within 0.3 eV of it. Of a site's hops that end with the same sort of bonds among anions, only the lowest counts, and none does where a lower way was left unjoined. Two sites that lead to one form and hop count once. Each quantity is over the sites that have it in all the methods shown, if there are at least four, and a method that lacks over a fifth of its sites isn't shown. Any groups are by the metals about the defect's anion at the start.", "film's_making": "The film is modelled by 6 cubic, periodic and stoichiometric cells of 168 atoms, with no surface and no hydrogen of their own. A learned potential cooled each from a melt, at 10 K/ps from 1,900 to 700 K, at no pressure. 2 more of this film's cells were dropped for beginning to crystallise. r²SCAN relaxed the cells to zero pressure, though a cube keeps a shear stress of about 1 GPa, and aged them: it put a vacancy (neutral, and +2) or a proton at each O, or a hydride beside each metal atom, relaxed, undid that and relaxed again, and kept any form that was over 0.04 eV lower with no O–O or metal–metal bond. A wider search can still find lower ones. A sputtered or ALD film isn't made so, and its structure may differ.", "known_errors": {"hops": "At 14 sites of seven such defects in two compositions, r²SCAN's search was repeated with about twice the starts and paths. Two, of F and Cl in an O's place, found lower starts and hadn't ended. Of the others' 14 lowest barriers, eight stayed within 0.05 eV, and six fell, by 3 to 23%, so a lower hop is often missed. Converged again in cells four times as large, in r²SCAN at the lower cutoff, 13 barriers moved by 0.06 eV (root mean square; 4% of their mean), and one of them by about 20%. Another, which moves 26 atoms, didn't converge there. At the same structures, 94 r²SCAN barriers, none of them O₂'s, differed in VASP by 0.05 eV (root mean square; 4% of their mean), and the oxide ion's by 9%. Against the RPA at the same structures, 131 barriers of F, Cl, N₂ and the oxide ion differed by 8% in r²SCAN, 4% in HSE06, 5% in DD-PBE0 and 14% in HISS (root mean squares, over their mean of 1.3 eV). These defects' prefactors weren't tested, and nor was the harmonic approximation."}, "lab_check": {"hops": "We know of no measured barrier or rate that is surely this defect's, so these values are unchecked."}, "density_g/cm³": 6.04, "sites": "6 in 6 cells, each an O that was chosen beside its cell's widest void", "sites_at_which_a_hop_was_found,_by_charge": {"0": 6}, "the barrier of the lowest hop found at charge 0 (N₂ moves to another place), in eV": {"sites": 6, "mean": {"r²SCAN": 1.91, "HSE06": 1.92, "DD-PBE0": 1.92, "HISS": 1.97, "HSE06, relaxed": 1.92}, "standard_deviation": {"r²SCAN": 0.58, "HSE06": 0.67, "DD-PBE0": 0.68, "HISS": 0.74, "HSE06, relaxed": 0.66}, "least": {"r²SCAN": 1.01, "HSE06": 0.86, "DD-PBE0": 0.84, "HSE06, relaxed": 0.86}, "most": {"r²SCAN": 2.4, "HSE06": 2.43, "DD-PBE0": 2.44, "HISS": 2.56, "HSE06, relaxed": 2.43}}, "log10 of the rate per second of the lowest hop found at charge 0 (N₂ moves to another place), at 100 °C": {"sites": 6, "mean": {"r²SCAN": -13.3, "HSE06": -13.4, "DD-PBE0": -13.5, "HISS": -14.4, "HSE06, relaxed": -13.4}, "standard_deviation": {"r²SCAN": 7.1, "HSE06": 8.2, "DD-PBE0": 8.2, "HISS": 8.7, "HSE06, relaxed": 8.0}}, "log10 of the rate per second of the lowest hop found at charge 0 (N₂ moves to another place), at 250 °C": {"sites": 6, "mean": {"r²SCAN": -5.9, "HSE06": -6.0, "DD-PBE0": -6.0, "HISS": -6.7, "HSE06, relaxed": -6.0}, "standard_deviation": {"r²SCAN": 4.9, "HSE06": 5.6, "DD-PBE0": 5.6, "HISS": 6.0, "HSE06, relaxed": 5.5}}, "log10 of the rate per second of the lowest hop found at charge 0 (N₂ moves to another place), at 400 °C": {"sites": 6, "mean": {"r²SCAN": -1.8, "HSE06": -1.9, "DD-PBE0": -1.9, "HISS": -2.4, "HSE06, relaxed": -1.8}, "standard_deviation": {"r²SCAN": 3.6, "HSE06": 4.2, "DD-PBE0": 4.2, "HISS": 4.5, "HSE06, relaxed": 4.1}}}